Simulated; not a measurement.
{"formula": "K2TlBi", "space_group": "Pbcm", "property": "orbital make-up of the electronic states", "method": {"name": "r²SCAN+rVV10, with Löwdin's projections of the states", "program": "our DFT code", "known_error": "In our tests on 61 crystals, our DFT code and VASP agreed within 0.05 eV on a centre and 1 point on a share nine times in ten, but another choice of orbitals often changes a share by 10 to 60% of itself, and typically moves a centre by 0.1 eV, or by 0.3 for an early metal's d and 0.7 for a metal's p."}, "notes": ["Our DFT code projects the states on free atoms' orbitals, made orthogonal by Löwdin's method, and our own script averages over energy, so counts and shares are approximate.", "A shell's centre is the mean energy of the middle 80% of its filled states, over all its element's atoms, and its marks are the means around their 10% and 90% points. Its count includes its share of the bonds, so a formally empty shell has one too.", "Energies are from the Fermi level, and states are counted down to −17 eV. A shell may have gaps between its marks, so its centre is a mean and needn't be a level. Weight in a distant band can pull a mark far out, and the centre too.", "Densities of states are of both spins, and are converged to about 5%, except beside narrow peaks and in dips. Those at the Fermi level are averaged over about 0.1 eV, so beside a steep edge they take in its tail.", "The empty d shell of K isn't projected on, though those of Ca, Sr and Ba are. So the other atoms' figures take in part of that weight, and can read up to about a fifth higher than they would beside one of those three.", "The rest of the states lies in shells that aren't named, such as most elements' outer s, or in no orbital, as between the atoms. Most metals' empty p shells aren't projected on, so their neighbours' counts and shares take in part of that weight.", "These states are calculated without spin–orbit coupling, which would split Bi 6p and Tl 6p."], "caution": "The crystal's structure or ground state is in some doubt; see the notes after the results.", "values": {"filled_shells": {"K 3p": {"electrons_per_atom": 6.0, "centre_eV": -14.71, "lower_mark_eV": -14.8, "upper_mark_eV": -14.6}, "Tl 6s": {"electrons_per_atom": 1.6, "centre_eV": -5.66, "lower_mark_eV": -7.7, "upper_mark_eV": -2.6}, "Tl 6p": {"electrons_per_atom": 1.8, "centre_eV": null, "lower_mark_eV": null, "upper_mark_eV": -0.2}, "Bi 6s": {"electrons_per_atom": 1.8, "centre_eV": -9.68, "lower_mark_eV": -10.5, "upper_mark_eV": -7.7}, "Bi 6p": {"electrons_per_atom": 4.1, "centre_eV": -0.79, "lower_mark_eV": -2.9, "upper_mark_eV": -0.1}}, "states_at_the_fermi_level_per_eV_per_atom": 0.32, "mean_states_per_eV_per_atom_in_ranges_from_the_fermi_level": {"−1.5 to 0 eV": 0.83, "−0.3 to 0 eV": 1.2, "0 to 0.3 eV": 0.15, "0 to 1.5 eV": 0.14}, "shares_at_the_fermi_level_percent": {"Bi 6p": 73, "Tl 6p": 17, "Tl 6s": 3, "the rest": 6}, "states_at_the_fermi_level_per_eV_per_atom_of_its_element": {"Tl 6s": 0.043, "Tl 6p": 0.22, "Bi 6s": 0.005, "Bi 6p": 0.92}}, "structure": {"cell": {"a": 7.014, "b": 13.255, "c": 6.458}, "sites": [["K", "4d", 0.0759, 0.159, 0.25], ["K", "4d", 0.3263, 0.477, 0.25], ["Tl", "4c", 0.5435, 0.25, 0], ["Bi", "4d", 0.1798, 0.8903, 0.25]], "relaxed_in": "r²SCAN+rVV10", "starting_structure": "a guess, made by putting other elements into another crystal's structure, and relaxing or resizing it with learned potentials"}, "ground_state": {"method": "r²SCAN+rVV10", "program": "our DFT code", "energy_above_hull_meV_per_atom": 0, "magnetic_order": "none"}, "notes_on_the_results": {"notes": ["Part of Tl 6p lies far down, among the s bands, which pull its lower mark down to −8.5 eV, and can pull its centre too, which comes out at −1.83 eV, so neither is given as a value.", "Within 1.5 eV of the Fermi level the density of states, per eV and atom and averaged over about 0.1 eV, is highest (1.38) at −0.20 eV. It stays above half of that from −0.88 to −0.03 eV. Within 1.5 eV of the Fermi level it is lowest (0.090) at +1.25 eV.", "The remaining notes are on the crystal's structure and ground state.", "Learned potentials relaxed some other structures of this formula and put them higher, and DFT didn't calculate them, so one may still be lower."]}, "run_times": {"this_property": ["Our DFT code, r²SCAN+rVV10 single point with density of states (16 atoms, 90 k-points, 500-point k-mesh for the density of states): 93 s on 16 vCPUs (Intel Xeon)."]}}